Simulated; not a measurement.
{"material": "F-43m HoNiSb(100) on Cmcm InBr(010)", "family": "junctions of semiconductors and insulators", "design": {"substrate": "InBr", "film": "HoNiSb", "fit": 1}, "method": "One abrupt interface between two stoichiometric slabs in vacuum, at 0 K, with the film strained to the substrate. Indices are on the axes of each space group's standard setting. Each crystal was relaxed beforehand in r²SCAN+rVV10 in VASP. The learned potential PET-MAD ranked its faces and endings, and with D3 chose the arrangement, and but for magnetic metals and some other magnets set the film's thinning and inner displacements and each slab's far face, which DFT holds as they are. r²SCAN+rVV10 in our DFT code (PAW, 480 eV, dipole correction) relaxed up to 6 Å on each side of the interface, and the same atoms of each slab alone, for up to three pairs of endings. The values are those of the pair with the highest work of separation less the cost of its two cuts, which is the potential's less what the bare slabs gain in DFT. Band edges are those of the unstrained bulk crystals in HSE06, plus any spin–orbit shift from r²SCAN in VASP, lined up by the atoms' potentials in each slab's middle, and followed to the interface along any field there.", "check_against_measurements": {"summary": "The valence offsets were compared with published measurements on 103 pairs, whatever face was measured, and the conduction offsets on 40, many of them derived from measured gaps. They were 0.91 and 0.93 eV off (root mean square). Half of the valence offsets were within 0.38 eV, but 19 missed by over 1 eV, and the worst by 3.9 eV. Sorted afterwards, those with a face that is said to be made neutral by a partly filled plane, or with a warning of a field, did no better than predicting no change, and those with a gap of over 6 eV were about 1.2 eV off. The work and the dipole are unchecked. About a fifth of the library was added after this comparison: most of its magnets, ordered alloys and semimetals, every crystal of over 24 atoms, and those with Pr, Nd or a noble gas.", "properties": {"valence offset": {"bar": "missed, with a mean error in a change of 0.92 eV, against a bar of 0.35 and 1.76 for predicting no change", "least_change_taken_as_resolved": "0.95 eV"}, "conduction offset": {"bar": "missed, with a mean error in a change of 0.70 eV, against a bar of 0.35 and 1.42 for predicting no change", "least_change_taken_as_resolved": "0.95 eV"}}}, "known_limit": "Where our DFT code holds a lanthanide's 4f shell in the core, it uses pslibrary's PAW files with an added f projector. That projector was set by agreement with VASP, so a repeat in VASP isn't wholly independent. Our DFT code often warns that a k-mesh, which is shifted off Γ, lacks the crystal's symmetry. For 107 bulk crystals with that warning, the HSE06 gaps were within 0.1 eV of VASP's. Its effect on the slabs is untested.", "warnings": ["The 4f electrons of Ho are held in the core, as for a trivalent atom, by pslibrary's PAW files with an added f projector that was set by agreement with VASP.", "Nothing tests how far the two crystals would react in time, or whether this interface could be grown. Other faces, endings or oxygen contents can give very different values."], "caution": "Some of these results are doubtful; see the notes after them.", "substrate": {"formula": "InBr", "space_group": "Cmcm", "lattice_lengths_A": [4.499, 12.216, 4.54], "face": "(010)", "cells_in_the_ending": 1, "outer_planes_before_relaxing": "In, Br at 0.6 Å, Br at 3.0 Å", "on_the_relaxed_bare_face": "each element's outermost atom lies at a depth of 0.0 Å for In and 0.6 Å for Br", "hse06_gap_eV": 1.31, "r2scan_rvv10_gap_without_spin_orbit_coupling_eV": 1.1, "spin_orbit_coupling_included": true, "bare_ionisation_energy_eV": 4.49, "bare_electron_affinity_eV": 3.19}, "film": {"formula": "HoNiSb", "space_group": "F-43m", "lattice_lengths_A": [6.273, 6.273, 6.273], "face": "(100)", "cells_in_the_ending": 2, "outer_planes_before_relaxing": "Ni, Ho₂Sb₂ at 1.6 Å", "on_the_relaxed_bare_face": "each element's outermost atom lies at a depth of 0.0 Å for Ni, 1.0 Å for Sb and 1.1 Å for Ho", "note": "The lattice lengths are the unstrained crystal's, and the bare levels the strained film's.", "hse06_gap_eV": 0.41, "r2scan_rvv10_gap_without_spin_orbit_coupling_eV": 0.39, "spin_orbit_coupling_included": true, "bare_ionisation_energy_eV": 3.96, "bare_electron_affinity_eV": 3.55}, "fit": "2 cells of HoNiSb(100) on 2 of InBr(010), with [001] along [10-1], in 40.9 Å² and 80 atoms; the film is strained by +2.4% and +1.4% in the plane and −0.7% along its normal", "values": {"valence_offset_eV": 0.12, "conduction_offset_eV": -0.77, "work_of_separation_J_per_m2": 1.1, "shortest_distance_across_A": 2.56, "interface_dipole_eV": -0.41, "alignment": "between types I and II, as the two valence edges are nearly level"}, "standard_errors": {}, "definitions": {"valence_offset_eV": "The film's valence edge less the substrate's.", "conduction_offset_eV": "The film's conduction edge less the substrate's.", "work_of_separation_J_per_m2": "The energy to part the interface into two relaxed slabs, with the film still strained.", "shortest_distance_across_A": "The shortest distance between an atom of the substrate and one of the film.", "interface_dipole_eV": "How far joining raises the film's levels against the substrate's, from where a common vacuum level puts them."}, "search": ["the learned potential PET-MAD, with D3's dispersion, relaxed 32 placings, and has a work of separation of 1.06 J/m² for this one", "InBr ends, before relaxing and in one cell of its face, in In, Br at 0.6 Å, Br at 3.0 Å", "HoNiSb(100) is made neutral by a partly filled outer plane, and ends, before relaxing and in 2 cells of its face, in Ni, Ho₂Sb₂ at 1.6 Å", "the potential has no spin, and was given Y in place of Ho"], "other_endings": [], "bonding": "shortest distance across 2.56 Å (Ni–Br, the film's atom first); contacts within 1.17 times their covalent radii and 0.7 Å of both atoms' shortest: Ni–Br 2.4 per nm² at 2.56 Å, Ni–In 4.9 per nm² at 2.56–2.62 Å, Ho–Br 2.4 per nm² at 2.70 Å, Sb–In 2.4 per nm² at 3.15 Å", "structure": {"cell_A": [[4.499, 4.54, 0.0], [-4.499, 4.54, 0.0], [0.0, 0.0, 61.44]], "symbols": "In Br Br In In Br Br In In Br Br In In Br Br In In Br Br In In Br Br In In Br Br In In Br Br In Ni Ho Sb Ho Sb Ni Ni Ho Sb Ho Sb Ni Ni Ho Sb Ho Sb Ni Ni Ho Sb Ho Sb Ni Ni Ho Sb Ho Sb Ni Ni Ho Sb Ho Sb Ni Ni Ho Sb Ho Sb Ni Ni Ho Sb Ho Sb Ni", "substrate_atoms": 32, "positions_from_the_learned_potential_A": [[0.0, 7.94, 6.77], [-2.25, 5.68, 7.36], [0.0, 3.41, 9.77], [-2.25, 5.68, 10.35], [2.25, 3.4, 12.92], [0.0, 1.14, 13.51], [2.25, 3.4, 15.9], [0.0, 1.14, 16.5], [-0.0, 7.94, 19.03], [-2.25, 5.67, 19.62], [0.0, 3.4, 22.01], [-2.25, 5.67, 22.6], [2.26, 3.4, 25.09], [0.13, 1.04, 25.8], [2.06, 3.68, 27.91], [0.14, 1.7, 28.56], [0.0, 3.4, 6.77], [2.25, 5.68, 7.36], [0.0, 7.95, 9.77], [2.25, 5.68, 10.35], [-2.25, 3.4, 12.92], [0.0, 5.67, 13.51], [-2.25, 3.4, 15.9], [0.0, 5.67, 16.5], [-0.0, 3.4, 19.03], [2.25, 5.67, 19.62], [0.0, 7.94, 22.01], [2.25, 5.67, 22.6], [-2.36, 3.24, 25.29], [-0.1, 5.87, 25.46], [-0.73, 5.38, 29.03], [-2.65, 3.03, 28.56], [1.7, 4.99, 54.67], [1.71, 7.35, 53.54], [-0.55, 5.0, 53.59], [1.7, 2.64, 53.54], [3.95, 4.99, 53.59], [-0.55, 7.26, 51.98], [-0.55, 2.72, 51.98], [3.95, 4.99, 50.43], [1.7, 2.71, 50.43], [-0.54, 4.99, 50.43], [1.7, 7.27, 50.43], [1.7, 4.99, 48.86], [-2.8, 4.99, 48.86], [1.7, 7.26, 47.31], [-0.55, 4.99, 47.3], [1.7, 2.72, 47.31], [3.95, 4.99, 47.3], [-0.55, 7.26, 45.74], [-0.55, 2.72, 45.74], [3.95, 4.99, 44.19], [1.7, 2.72, 44.19], [-0.55, 4.99, 44.19], [1.7, 7.26, 44.19], [1.7, 4.99, 42.63], [-2.8, 4.99, 42.63], [1.7, 7.26, 41.08], [-0.55, 4.99, 41.07], [1.7, 2.72, 41.08], [3.95, 4.99, 41.07], [-0.55, 7.26, 39.51], [-0.55, 2.72, 39.51], [3.95, 4.99, 37.96], [1.7, 2.72, 37.96], [-0.55, 4.99, 37.96], [1.7, 7.26, 37.96], [1.7, 4.99, 36.4], [-2.8, 4.99, 36.4], [1.7, 7.27, 34.85], [-0.54, 4.99, 34.84], [1.7, 2.71, 34.85], [3.93, 5.0, 34.8], [-0.54, 7.29, 33.25], [-0.55, 2.7, 33.27], [3.8, 4.99, 31.56], [1.68, 2.63, 31.74], [-0.37, 5.01, 31.71], [-2.77, 2.85, 31.73], [-2.86, 5.0, 30.25]], "relaxed_positions_A": [[0.0, 7.94, 6.77], [-2.25, 5.68, 7.36], [0.0, 3.41, 9.77], [-2.25, 5.68, 10.35], [2.25, 3.4, 12.92], [0.0, 1.14, 13.51], [2.25, 3.4, 15.9], [0.0, 1.14, 16.5], [0.0, 7.94, 19.03], [-2.25, 5.67, 19.62], [0.0, 3.4, 22.01], [-2.25, 5.67, 22.6], [2.24, 3.39, 25.04], [0.1, 1.02, 25.83], [2.05, 3.59, 27.87], [0.13, 1.64, 28.54], [0.0, 3.4, 6.77], [2.25, 5.68, 7.36], [0.0, 7.95, 9.77], [2.25, 5.68, 10.35], [-2.25, 3.4, 12.92], [0.0, 5.67, 13.51], [-2.25, 3.4, 15.9], [0.0, 5.67, 16.5], [0.0, 3.4, 19.03], [2.25, 5.67, 19.62], [0.0, 7.94, 22.01], [2.25, 5.67, 22.6], [-2.27, 3.24, 25.3], [-0.04, 5.89, 25.49], [-0.7, 5.34, 29.04], [-2.64, 3.03, 28.61], [1.69, 5.0, 54.64], [1.69, 7.36, 53.52], [-0.56, 5.0, 53.57], [1.69, 2.64, 53.52], [3.94, 5.0, 53.57], [-0.56, 7.27, 51.95], [-0.56, 2.73, 51.95], [3.93, 5.0, 50.41], [1.69, 2.72, 50.4], [-0.55, 5.0, 50.41], [1.69, 7.27, 50.4], [1.69, 4.99, 48.83], [-2.81, 4.99, 48.83], [1.69, 7.26, 47.28], [-0.56, 4.99, 47.28], [1.69, 2.72, 47.28], [3.94, 4.99, 47.28], [-0.56, 7.26, 45.72], [-0.56, 2.72, 45.72], [3.94, 4.99, 44.17], [1.69, 2.72, 44.16], [-0.56, 4.99, 44.17], [1.69, 7.26, 44.16], [1.69, 4.99, 42.6], [-2.81, 4.99, 42.6], [1.69, 7.26, 41.05], [-0.56, 4.99, 41.05], [1.69, 2.72, 41.05], [3.94, 4.99, 41.05], [-0.56, 7.26, 39.49], [-0.56, 2.72, 39.49], [3.94, 4.99, 37.94], [1.69, 2.72, 37.93], [-0.56, 4.99, 37.94], [1.69, 7.26, 37.93], [1.69, 4.99, 36.37], [-2.81, 4.99, 36.37], [1.69, 7.28, 34.84], [-0.55, 4.99, 34.83], [1.69, 2.71, 34.84], [3.92, 5.0, 34.8], [-0.55, 7.28, 33.27], [-0.57, 2.71, 33.27], [3.78, 4.99, 31.62], [1.67, 2.65, 31.76], [-0.42, 5.01, 31.71], [-2.8, 2.85, 31.75], [-2.91, 5.02, 30.3]], "largest_force_eV_per_A": 0.012}, "notes_on_the_results": {"warnings": ["The slab of HoNiSb carries a field, by which its levels are put 0.22 eV higher at the interface than in its middle. The values are less sure for that.", "In the slab of HoNiSb, the elements' potentials have shifted from the bulk's by amounts that differ by 0.29 eV, and their mean places its edges.", "HoNiSb's bare levels, and so the dipole, are those of its partly filled plane, and may be far from a real surface's. So may the line-up, where the crystals hardly bond.", "The joined cell has rearranged, moving an atom of In in InBr by 2.7 Å, and another search could end elsewhere.", "The crystals have begun to react or mix, and the values include that. These atoms have lost at least half of their shortest bonds to their own crystal, and are bonded to the other: 1 In of InBr (from Br to Ni)."]}, "run_times": ["structure search with the learned potential PET-MAD and D3 (80 atoms): 205 s on 16 vCPUs (AMD EPYC).", "r²SCAN+rVV10 potentials and edges of a bulk crystal in our DFT code, 2 runs (3 to 4 atoms): 6 to 7 s each on 16 vCPUs (AMD EPYC).", "HSE06 band edges of a bulk crystal in our DFT code (4 atoms): 8 s on 16 vCPUs (AMD EPYC).", "HSE06 band edges of a bulk crystal in our DFT code (3 atoms): 23 s on 16 vCPUs (AMD EPYC).", "r²SCAN+rVV10 relaxation of a slab in our DFT code, 3 runs (32 to 80 atoms): 43 to 500 s each on 16 vCPUs (Intel Xeon).", "r²SCAN+rVV10 single point of a slab in our DFT code, 3 runs (32 to 80 atoms): 20 to 149 s each on 16 vCPUs (Intel Xeon)."]}